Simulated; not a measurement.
{"formula": "La3Ga5", "space_group": "Cmcm", "property": "orbital make-up of the electronic states", "method": {"name": "r²SCAN, with Löwdin's projections of the states", "program": "our DFT code", "known_error": "In our tests on 61 crystals, our DFT code and VASP agreed within 0.05 eV on a centre and 1 point on a share nine times in ten, but another choice of orbitals often changes a share by 10 to 60% of itself, and typically moves a centre by 0.1 eV, or by 0.3 for an early metal's d and 0.7 for a metal's p."}, "notes": ["Our DFT code projects the states on free atoms' orbitals, made orthogonal by Löwdin's method, and our own script averages over energy, so counts and shares are approximate.", "A shell's centre is the mean energy of the middle 80% of its filled states, over all its element's atoms, and its marks are the means around their 10% and 90% points. Its count includes its share of the bonds, so a formally empty shell has one too.", "Energies are from the Fermi level, and states are counted down to −12 eV, or −17 for La 5d, Ga 4s and Ga 4p. A shell may have gaps between its marks, so its centre is a mean and needn't be a level. Weight in a distant band can pull a mark far out, and the centre too.", "Densities of states are of both spins, and are converged to about 5%, except beside narrow peaks and in dips. Those at the Fermi level are averaged over about 0.1 eV, so beside a steep edge they take in its tail.", "The rest of the states lies in shells that aren't named, such as most elements' outer s, or in no orbital, as between the atoms. Most metals' empty p shells aren't projected on, so their neighbours' counts and shares take in part of that weight.", "The d shell of La is wide enough to take in part of the neighbours' states, so its weight in the filled states and at the Fermi level can be too high.", "The f shell of La is empty in the free atom, so its count is mixed in from other states, and its weight in the filled states and at the Fermi level depends much on the projection."], "caution": "The crystal's structure or ground state is in some doubt; see the notes after the results.", "values": {"filled_shells": {"La 5d": {"electrons_per_atom": 2.1, "centre_eV": -1.78, "lower_mark_eV": -5.6, "upper_mark_eV": -0.3}, "La 4f": {"electrons_per_atom": 0.1, "centre_eV": -1.23, "lower_mark_eV": -4.3, "upper_mark_eV": -0.2}, "Ga 4s": {"electrons_per_atom": 1.1, "centre_eV": -5.74, "lower_mark_eV": -9.1, "upper_mark_eV": -2.8}, "Ga 4p": {"electrons_per_atom": 2.0, "centre_eV": -2.16, "lower_mark_eV": -6.9, "upper_mark_eV": -0.5}}, "states_at_the_fermi_level_per_eV_per_atom": 0.53, "mean_states_per_eV_per_atom_in_ranges_from_the_fermi_level": {"−1.5 to 0 eV": 0.78, "−0.3 to 0 eV": 0.53, "0 to 0.3 eV": 0.58, "0 to 1.5 eV": 0.51}, "shares_at_the_fermi_level_percent": {"La 5d": 59, "Ga 4p": 32, "La 4f": 5, "Ga 4s": 2, "the rest": 3}, "states_at_the_fermi_level_per_eV_per_atom_of_its_element": {"La 5d": 0.83, "La 4f": 0.066, "Ga 4s": 0.014, "Ga 4p": 0.27}}, "structure": {"cell": {"a": 10.162, "b": 8.222, "c": 9.547}, "sites": [["La", "4c", 0, 0.1499, 0.25], ["La", "8e", 0.2926, 0, 0], ["Ga", "4c", 0, 0.5351, 0.25], ["Ga", "8f", 0, 0.205, 0.5819], ["Ga", "8g", 0.2005, 0.7663, 0.25]], "relaxed_in": "r²SCAN", "starting_structure": "a guess, made by putting other elements into another crystal's structure, and relaxing or resizing it with learned potentials"}, "ground_state": {"method": "r²SCAN", "program": "our DFT code", "energy_above_hull_meV_per_atom": 57, "magnetic_order": "none"}, "notes_on_the_results": {"notes": ["Within 1.5 eV of the Fermi level the density of states, per eV and atom and averaged over about 0.1 eV, is highest (1.00) at −1.30 eV. It stays above half of that from −1.93 to +0.53 eV, which reaches beyond those 1.5 eV. Within 1.5 eV of the Fermi level it is lowest (0.32) at +0.75 eV.", "The remaining notes are on the crystal's structure and ground state.", "Learned potentials relaxed some other structures of this formula and put them higher, and DFT didn't calculate them, so one may still be lower."]}, "run_times": {"this_property": ["Our DFT code, r²SCAN single point with density of states (16 atoms, 144 k-points, 847-point k-mesh for the density of states): 72 s on 16 vCPUs (AMD EPYC)."]}}